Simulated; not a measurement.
{"formula": "RaCa2As2", "space_group": "P-3m1", "property": "band gap", "method": {"name": "HSE06, without phonons or spin–orbit coupling, but for the values that name the coupling", "program": "dft", "known_error": "In our tests on 150 semiconductors to which it gave 1 to 4 eV, HSE06 missed the measured gap by 0.3 eV on average, and was up to about 1 eV too narrow in ionic ones."}, "notes": ["The change that spin–orbit coupling makes to the gap is from HSE06 made self-consistent with it.", "In our tests on 16 gaps under 4 eV, HSE06 with the coupling was 0.2 eV narrower than measured on average, and it can be 1 eV narrower in an ionic crystal.", "The remaining notes are on the crystal's structure and ground state.", "Nearly all the compounds of Ra from which the hull is built are copies of like elements' compounds, so a missing competing phase is likelier than usual."], "values": {"band_gap_eV": 2.12, "gap_type": "indirect", "valence_top_at": "Γ", "conduction_bottom_at": "M", "least_direct_gap_eV": 2.19, "least_direct_gap_at": "M", "band_gap_with_spin_orbit_eV": 2.03, "least_direct_gap_with_spin_orbit_eV": 2.17}, "structure": {"cell": {"a": 4.89, "c": 8.159}, "sites": [["Ra", "1a", 0, 0, 0], ["Ca", "2d", "1/3", "2/3", 0.366], ["As", "2d", "1/3", "2/3", 0.7368]], "relaxed_in": "r²SCAN+rVV10", "starting_structure": "a guess, made by putting other elements into another crystal's structure, with its cell estimated from like compounds, by learned potentials and a fit to DFT's volumes"}, "ground_state": {"method": "r²SCAN+rVV10", "program": "dft", "energy_above_hull_meV_per_atom": 0, "band_gap_eV": 1.77, "band_gap_with_spin_orbit_eV": 1.68, "magnetic_order": "none"}, "run_times": {"this_property": ["HSE06 single point with band energies, 2 runs (5 atoms): 7 s (36 k-points, bands at 1 k-point) and 13 s (75 k-points, bands at 6 k-points) on 16 vCPUs.", "HSE06+SOC single point with band energies (5 atoms, 36 k-points, bands at 1 k-point): 2.8 min on 32 vCPUs (Intel Xeon).", "Together these used 95 vCPU-minutes."]}}